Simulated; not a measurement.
{"property": "segregation of a dopant, solute or vacancy to a planar fault", "host": "CdTe", "host_structure": "zinc-blende", "fault": "intrinsic stacking fault on (1 1 1)", "guest": "Sc on a site of Cd, at a charge of +1", "series": ["Guests on sites of Cd at the intrinsic stacking fault on (1 1 1) in zinc-blende CdTe"], "definition": "A segregation energy is that of the cell with the guest at a site, less that with it at the reference, 8.1 Å from the fault's middle. A negative one means that the fault binds the guest. The cell has a uniform background of opposite charge, and no free carriers. The record is for this charge alone, which needn't be the stable one. The fault is polar: in r²SCAN an electron's potential energy steps by +0.015 eV across it, as the height rises towards the cation face. So a positive guest lies 0.015 eV higher anywhere below the fault, until free carriers screen the step. Its energies are shifted to count from the crystal on the other side, with the repeated cell's own field taken out. Every method takes r²SCAN's step, so they agree more than they otherwise would.", "method": "r²SCAN, with plane waves and PAW, in a fixed periodic cell of 120 sites, in which the faults lie 19 Å apart and the guest 16.1 Å from its images. The learned potential PET-MAD, which knows no charge, relaxed 20 starts, with the guest or its neighbours pushed off each site. r²SCAN relaxed every atom, from each ideal site, shaken and without symmetry. The plane waves faded out smoothly about a cutoff of 390 eV, with Gaussian smearing of 0.01 eV, and energies are taken to zero width. The k-mesh was 2×2×1, shifted off Γ. The DFT code's search for lower electronic states ran on each final structure, and included magnetic ones. HSE06 and PBEsol repeated the main sites as single points on r²SCAN's structures, at 300 and 300 eV. The structures were scaled by 0.990 for PBEsol, which brings the pure host to that functional's own volume. There is no spin–orbit coupling, and no vibration or temperature. Neighbours are listed out to 3.46 Å, or to 1.22 times the nearest one's distance if that is more.", "known_errors": "No segregation energy has been checked against a measurement. Wider or longer cells moved ten guests' energies by 0.003 eV (3%) on average, and at most by 0.019. A search with about three times the starts, and harder shakes, changed one of 32 cases drawn at random by over 0.01 eV: an interstitial H, by 0.08. None of those guests had a lone pair.", "segregation_energy_on_the_site_nearest_the_fault's_middle_eV": {"r2SCAN": -0.021, "HSE06": -0.02, "PBEsol": -0.029}, "agreement": "The methods agree on the sign. They span 0.009, or 39% of their mean size.", "sites": [{"height_ang": 0.48, "segregation_energy_eV": {"r2SCAN": -0.021, "HSE06": -0.02, "PBEsol": -0.029}, "r2SCAN": {"without_the_guest": {"stacking": "hexagonal", "neighbours_ang": "4 Te at 2.842", "bader_charge_e": 0.63}, "neighbours_ang": "4 Te at 2.812", "move_off_the_site_ang": 0.03, "bader_charge_e": 1.7, "gap_on_a_mesh_that_misses_the_band_edges_eV": 1.87}}, {"height_ang": -3.32, "segregation_energy_eV": {"r2SCAN": -0.005, "HSE06": -0.002, "PBEsol": -0.01}, "r2SCAN": {"without_the_guest": {"stacking": "hexagonal", "neighbours_ang": "4 Te at 2.842", "bader_charge_e": 0.62}, "neighbours_ang": "1 Te at 2.807, 3 Te at 2.812", "move_off_the_site_ang": 0.0, "bader_charge_e": 1.69, "gap_on_a_mesh_that_misses_the_band_edges_eV": 1.86}}, {"height_ang": 4.27, "segregation_energy_eV": {"r2SCAN": -0.009}, "r2SCAN": {"without_the_guest": {"stacking": "cubic", "neighbours_ang": "4 Te at 2.840", "bader_charge_e": 0.62}, "neighbours_ang": "3 Te at 2.810, 1 Te at 2.815", "move_off_the_site_ang": 0.04, "bader_charge_e": 1.7, "gap_on_a_mesh_that_misses_the_band_edges_eV": 1.84}}, {"height_ang": -7.11, "segregation_energy_eV": {"r2SCAN": 0.018}, "r2SCAN": {"without_the_guest": {"stacking": "cubic", "neighbours_ang": "4 Te at 2.839", "bader_charge_e": 0.62}, "neighbours_ang": "4 Te at 2.810", "move_off_the_site_ang": 0.0, "bader_charge_e": 1.7, "gap_on_a_mesh_that_misses_the_band_edges_eV": 1.83}}, {"height_ang": 8.05, "role": "the reference", "stands_at_eV": 0.0, "r2SCAN": {"without_the_guest": {"stacking": "cubic", "neighbours_ang": "4 Te at 2.839", "bader_charge_e": 0.62}, "neighbours_ang": "4 Te at 2.810", "move_off_the_site_ang": 0.01, "bader_charge_e": 1.7, "gap_on_a_mesh_that_misses_the_band_edges_eV": 1.83}}], "clean_fault_r2SCAN": {"energy_mJ_per_m2": 9.3, "expansion_along_the_normal_ang": 0.017, "volume_for_each_site_ang3": 35.28}, "perfect_crystal_r2SCAN": {"space_group": "F-43m (216)", "unstrained_cell_to_which_the_indices_refer": {"a_ang": 6.558, "b_ang": 6.558, "c_ang": 6.558, "alpha": 90.0, "beta": 90.0, "gamma": 90.0}, "bulk_modulus_at_fixed_shape_and_sites_GPa": 40, "unstrained_gap_eV": 1.17}, "structures_r2SCAN": {"about": "The atoms are those nearest the guest, in Å from it, with z along the fault's normal.", "cell_ang": [[13.911, -8.031, 0.0], [0.0, 16.063, 0.0], [0.0, 0.0, 18.946]], "at_a_height_of_0.48_ang": ["Sc 0.000 0.000 0.000", "Te -2.303 -1.330 -0.912", "Te 0.001 2.660 -0.912", "Te 2.304 -1.330 -0.911", "Te 0.001 0.000 2.813", "Cd -2.323 -1.342 -3.813", "Cd 0.001 2.683 -3.813", "Cd 2.325 -1.342 -3.812", "Cd -2.314 -4.065 0.050", "Cd -4.677 0.028 0.050", "Cd -2.362 4.037 0.050", "Cd 2.364 4.037 0.051", "Cd 4.678 0.028 0.051", "Cd 2.316 -4.065 0.051", "Cd -2.351 -1.358 3.827", "Cd 0.001 2.716 3.827", "Cd 2.354 -1.359 3.828", "Te 0.001 0.000 -4.723"], "at_the_reference": ["Sc 0.000 0.000 0.000", "Te 0.001 0.000 2.809", "Te 2.297 1.325 -0.930", "Te 0.001 -2.652 -0.930", "Te -2.296 1.326 -0.931", "Cd 2.314 1.336 -3.829", "Cd 0.001 -2.671 -3.830", "Cd -2.312 1.335 -3.830", "Cd -2.359 -4.034 0.025", "Cd -4.673 -0.026 0.026", "Cd -2.313 4.062 0.026", "Cd 2.314 4.062 0.026", "Cd 4.675 -0.027 0.026", "Cd -2.357 -1.361 3.802", "Cd 2.362 -4.036 0.026", "Cd 0.000 2.722 3.803", "Cd 2.359 -1.362 3.804"]}, "run_times": ["r²SCAN relaxation of the perfect crystal, in the DFT code (2 atoms): 9 s on 8 vCPUs (AMD EPYC).", "r²SCAN relaxation of a fault, with single points of it and of the perfect crystal, in the DFT code, 2 runs (10 to 28 atoms): 30 to 155 s each on 16 vCPUs (AMD EPYC).", "a search of a guest's sites and forms on the learned potential PET-MAD (120 atoms): 36 s on 16 vCPUs (Intel Xeon).", "r²SCAN runs of the wide cell without a guest, in the DFT code, 2 runs (120 atoms): 54 to 125 s each on 16 vCPUs (AMD EPYC, AMD EPYC 9755).", "r²SCAN relaxation and single point of a guest at one site, in the DFT code, 5 runs (120 atoms): 240 to 782 s each on 16 vCPUs (AMD EPYC, Intel Xeon).", "HSE06 single points on r²SCAN's structures, in the DFT code (120 atoms): 63 s on one H100.", "PBEsol search for the perfect crystal's volume, in the DFT code (2 atoms): 4 s on 8 vCPUs (AMD EPYC).", "PBEsol single points on r²SCAN's structures, in the DFT code, 3 runs (120 atoms): 148 to 206 s each on 16 vCPUs (Intel Xeon 6975P-C)."]}